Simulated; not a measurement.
{"series": "Pairs of Be on a site of Ga with a defect on a site of Ga in β-Ga2O3, at the charge 0", "what_changes": "the partner", "about": "These values are gathered from the members' own records, and the series may have further members that aren't given here. A pair of members is compared in the methods that have both. The methods disagree on it if two put it in opposite orders, each by more than any stated margin, and it's otherwise too close to tell if one is within that margin. Signs are counted likewise. A percentage is null where the mean size is within the margin. Agreement between methods doesn't show that they're right.", "quantities": [{"quantity": "the relaxation volume, in Å³", "methods_and_checks": ["Plane-wave PAW DFT, from supercells' stresses, with each method on its own lattice. Against measurements, and as a share of their mean size, HSE06 missed the volumes of 12 dopants in Si, Ge, GaAs and diamond by 20% on average, the pressure shifts of 16 levels in Si, Ge, GaAs and InP by 19%, and the traceless dipoles of 6 defects in Si and diamond by 26%, with every clear sign right. Most of those levels' shifts are largely the band's own. No other host was checked, and so no oxide or nitride."], "members": [{"member": "Ca on a site of Ga", "HSE06": 7.6, "DD-r²SCAN": 7.1, "r²SCAN": 7.0}, {"member": "Fe on a site of Ga", "HSE06": -6.2, "DD-r²SCAN": -5.3, "r²SCAN": -6.4}, {"member": "Ge on a site of Ga", "HSE06": -8.8, "DD-r²SCAN": -8.5, "r²SCAN": -8.6}, {"member": "Hf on a site of Ga", "HSE06": -1.1, "DD-r²SCAN": -0.6, "r²SCAN": -1.1}, {"member": "Li on a site of Ga", "HSE06": -1.0, "DD-r²SCAN": -0.9, "r²SCAN": -1.2}, {"member": "Mg on a site of Ga", "HSE06": 0.3, "DD-r²SCAN": 0.1, "r²SCAN": 0.0}, {"member": "Si on a site of Ga", "HSE06": -12.5, "DD-r²SCAN": -12.0, "r²SCAN": -12.4}, {"member": "Sn on a site of Ga", "HSE06": -1.3, "DD-r²SCAN": -1.2, "r²SCAN": -1.2}, {"member": "Ti on a site of Ga", "HSE06": -6.6, "DD-r²SCAN": -6.1, "r²SCAN": -6.4}, {"member": "Zn on a site of Ga", "HSE06": 1.0, "DD-r²SCAN": 0.7, "r²SCAN": 0.4}, {"member": "Zr on a site of Ga", "HSE06": -0.8, "DD-r²SCAN": -0.3, "r²SCAN": -0.7}], "agreement": {"margin": 0.7, "all methods": {"on_each_member's_sign": {"agree": 7, "disagree": 0, "too_close_to_tell": 4}, "on_each_pair's_order": {"agree": 45, "disagree": 0, "too_close_to_tell": 10}}, "DD-r²SCAN against HSE06": {"on_each_member's_sign": {"agree": 7, "disagree": 0, "too_close_to_tell": 4}, "on_each_pair's_order": {"agree": 45, "disagree": 0, "too_close_to_tell": 10}, "mean_difference": 0.218, "mean_absolute_difference_as_percent_of_the_mean_size": 9.3, "mean_absolute_difference_in_changes_between_members_as_percent_of_their_mean_size": 7.9}, "r²SCAN against HSE06": {"on_each_member's_sign": {"agree": 8, "disagree": 0, "too_close_to_tell": 3}, "on_each_pair's_order": {"agree": 46, "disagree": 0, "too_close_to_tell": 9}, "mean_difference": -0.109, "mean_absolute_difference_as_percent_of_the_mean_size": 5.5, "mean_absolute_difference_in_changes_between_members_as_percent_of_their_mean_size": 5.4}}}]}